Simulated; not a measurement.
{"series": "Thermal ALD from Co(iPr-amd)2 and SiH3CH3", "what_changes": "the film or its face", "about": "These values are gathered from the members' own records, and the series may have further members that aren't given here. A pair of members is compared in the methods that have both. The methods disagree on it if two put it in opposite orders, each by more than any stated margin, and it's otherwise too close to tell if one is within that margin. Signs are counted likewise. A percentage is null where the mean size is within the margin. Agreement between methods doesn't show that they're right.", "quantities": [{"quantity": "the lowest temperature at which the precursor by itself goes on depositing its metal, or a carbide, nitride, oxide or phosphide of it, in K", "methods_and_checks": ["Our own mean-field simulations of thermal ALD on one face of the film, every 25 °C from 50 to 650 °C, with rate constants from plane-wave DFT: rev-vdW-DF2's structures and vibrations, and each functional's single points. Doses are 10 Pa of the precursor for 2 s and 100 Pa of each co-reactant for 10 s. optB88-vdW is close kin to rev-vdW-DF2, and RPBE has no dispersion, which can give a molecule a false barrier to landing. The model has only the film's own surface and buries free carbon only where a quantity says so, so it can miss the decomposition that ends a real window. It assumes that by-products never return, so that an uphill cycle can run, that a dose of Si or B limits itself, and that just one layer of a compound film can react in a cycle, and mixes freely. It also assumes that H and a co-reactant's own species don't crowd the precursor's, though in DFT's layers they do. Many windows rest on that, so a note gives rev-vdW-DF2's value with shared crowding where it differs. Each cycle has its own list of steps, whose choice can change a carbon-bearing precursor's growth hundreds of times, and decide whether there is any. A full layer can jam, since a step's products need their whole size in it, which can give a false lack of growth. Growth can be very sensitive to those sizes: making one residue 7% smaller cut one cycle's a hundredfold, and giving fragments that differ only in H their own sizes, in place of one, moved some onsets by over 200 K, in several functionals alike. Growth counts as the film's where it's near its composition, the precursor doesn't go on depositing with its residues, and no one foreign solid stays favoured, with over one atom a nm² of its foreign elements on the face, through all the doses (in unlimited growth, the precursor's) of the last cycle, or of most of the last ones where they swing. One usually is after some dose, so a real film may be impure. Growth doesn't count as self-limited where a longer dose of the precursor, or of a co-reactant with Al or Zn, was found to raise the deposit steeply, to several layers. All four functionals put every checked deposition from a halide, a carbonyl or RuO4 too far uphill, by about half of its enthalpy's mean size, so a lack of growth, or etching, may be false even where they agree. This model missed our pass mark against published processes (70% of each outcome right, and temperatures within 50 K, better than guessing their median and 75% in order). So did an earlier version, whose cases guided its changes. It ran at its own doses, on flat faces, and is fitted to no case, but wasn't built blind to any. Growth counted, self-limited or not, at any temperature that the paper tried, unless one foreign solid stayed favoured. The figures are rev-vdW-DF2's. Its new cases are too few for a pass. Of 6 processes that grew the metal, it grew it in 3, but all of those are just old cases with one more dose. In 6 that grew an oxide or a nitride, it grew no metal, but nothing else either. For 7 precursors, its temperatures of decomposition were a mean 219 K from the published ones (42% of the absolute temperature; +162 K with its sign), or 120 K (23%; +40 K) if their carbon can become graphite, against 85 K for guessing their median. Many of the published ones are only upper bounds, and one is disputed. On the old cases, which are no test of the changes, it grew the metal in 19 of the 24 that did (RPBE in 4, and rev-vdW-DF2 in 2 if every adsorbate crowds every other), and wrongly in 3 of the 11 that didn't. It was off by 78 K (16%; +58 K) in 18 lowest reported temperatures of growth, against 47 K for guessing, and by 267 K (50%; +255 K) in 8 of decomposition, or 126 K (24%; +37 K) with graphite, against 86 K. Temperatures outside 50 to 650 °C count as those ends, and without graphite 9 of the 15 precursors didn't decompose below 650 °C. Most of the processes that grew the metal burn the ligands of Ru, Rh or Ir, and none confirms the model's growth from a chloride, or of a silicide or an aluminide. The model also missed our pass mark on published processes for Co, Cu, Ni, Pt, W and four nitrides, with no silicide or aluminide among them. They were listed beforehand, but the model was then changed after runs on closely related cycles, and a few weren't calculated. In rev-vdW-DF2 it grew the metal in 13 of 15 that did (7 if every adsorbate crowds every other, and 4 in RPBE), though two of those were only a Cu precursor's own decomposition. The count stayed at 13 until more of nitrogen's steps were added, which made it 14, but that came after these results had been seen, so the gain is no test. It grew the metal in just 2 of 12 more that had been set aside as poorer tests. It grew a conducting nitride in 2 of 10 that did, and only from 450 °C. Of 28 that gave an oxide, another nitride or nothing, it wrongly grew the conductor in 11 (4 with that crowding), and nothing in 14. With O₂ or O₃ as the only co-reactant, all 12 processes of Co, Cu, Ni and W really gave oxides, but it gave the metal in 7. It was off by a mean 122 K (23% of the absolute temperature; +89 K with its sign) in 11 lowest reported temperatures of growth, most of all on the nitrides, against 79 K for guessing their median. In 11 temperatures of decomposition, many only bounds and none on Cu or Ni, it was off by 264 K (51%; +264 K), or 135 K (26%; +84 K) with graphite, against 66 K. Those figures count as 650 °C the 2 that didn't grow below that, and the 7 that didn't decompose (1 with graphite)."], "members": [{"member": "CoSi(100)", "note": "No temperature can be given in r²SCAN+rVV10 and RPBE. Any metal from the precursor by itself grows at this compound face's rates, though it would soon cover the face, so such growth may be false. As the precursor lands, a ligand already lets go of much of its hold on the metal, so its binding includes that, and its first barriers aren't those of the whole molecule. Whether a search finds such a form is partly chance, and can make similar precursors' binding differ by over 2 eV. The precursor's carbon has no sink in the model's main runs, so any that stays shuts the face, and limits the growth by assumption. A lack of deposition by the precursor alone, or a window's upper end, is therefore no sign that it's stable. In the other limit, if its carbon can also become graphite with no barrier, which may be too easy, the precursor alone first goes on depositing at 100 °C in rev-vdW-DF2. Only bare C atoms and chains become graphite, so any other fragments can jam the face, and delay that by over 100 K. Each functional takes free Co(iPr-amd)2 at its own lowest spin, with 1 unpaired electron in rev-vdW-DF2, but 3 in r²SCAN+rVV10 and 3 in RPBE. On the face they all began from rev-vdW-DF2's spin, so one that favours another may bind it too weakly, by up to several tenths of an eV.", "rev-vdW-DF2": 373.0}, {"member": "CoSi₂(110)", "note": "No temperature can be given in rev-vdW-DF2, r²SCAN+rVV10, optB88-vdW and RPBE. As the precursor lands, a ligand already lets go of much of its hold on the metal, so its binding includes that, and its first barriers aren't those of the whole molecule. Whether a search finds such a form is partly chance, and can make similar precursors' binding differ by over 2 eV. The precursor's carbon has no sink in the model's main runs, so any that stays shuts the face, and limits the growth by assumption. A lack of deposition by the precursor alone, or a window's upper end, is therefore no sign that it's stable. In the other limit, if its carbon can also become graphite with no barrier, which may be too easy, the precursor alone first goes on depositing at 375 °C in rev-vdW-DF2. Only bare C atoms and chains become graphite, so any other fragments can jam the face, and delay that by over 100 K. Each functional takes free Co(iPr-amd)2 at its own lowest spin, with 1 unpaired electron in rev-vdW-DF2, but 3 in r²SCAN+rVV10 and 3 in RPBE. On the face they all began from rev-vdW-DF2's spin, so one that favours another may bind it too weakly, by up to several tenths of an eV."}, {"member": "CoSi₂(111)", "note": "No temperature can be given in RPBE. Any metal from the precursor by itself grows at this compound face's rates, though it would soon cover the face, so such growth may be false. As the precursor lands, a ligand already lets go of much of its hold on the metal, so its binding includes that, and its first barriers aren't those of the whole molecule. Whether a search finds such a form is partly chance, and can make similar precursors' binding differ by over 2 eV. The precursor's carbon has no sink in the model's main runs, so any that stays shuts the face, and limits the growth by assumption. A lack of deposition by the precursor alone, or a window's upper end, is therefore no sign that it's stable. In the other limit, if its carbon can also become graphite with no barrier, which may be too easy, the precursor alone first goes on depositing at 250 °C in rev-vdW-DF2. Only bare C atoms and chains become graphite, so any other fragments can jam the face, and delay that by over 100 K. Each functional takes free Co(iPr-amd)2 at its own lowest spin, with 1 unpaired electron in rev-vdW-DF2, but 3 in r²SCAN+rVV10 and 3 in RPBE. On the face they all began from rev-vdW-DF2's spin, so one that favours another may bind it too weakly, by up to several tenths of an eV. Near or below the simulated amounts of N*, DFT's layers rebuild the face or react, so their saturation is unsure, and a real face may go on reacting.", "rev-vdW-DF2": 523.0, "optB88-vdW": 548.0}]}, {"quantity": "the lowest temperature at which one dose of the precursor by itself leaves a C atom a nm² in broken ligands, in K", "methods_and_checks": ["Our own mean-field simulations of thermal ALD on one face of the film, every 25 °C from 50 to 650 °C, with rate constants from plane-wave DFT: rev-vdW-DF2's structures and vibrations, and each functional's single points. Doses are 10 Pa of the precursor for 2 s and 100 Pa of each co-reactant for 10 s. optB88-vdW is close kin to rev-vdW-DF2, and RPBE has no dispersion, which can give a molecule a false barrier to landing. The model has only the film's own surface and buries free carbon only where a quantity says so, so it can miss the decomposition that ends a real window. It assumes that by-products never return, so that an uphill cycle can run, that a dose of Si or B limits itself, and that just one layer of a compound film can react in a cycle, and mixes freely. It also assumes that H and a co-reactant's own species don't crowd the precursor's, though in DFT's layers they do. Many windows rest on that, so a note gives rev-vdW-DF2's value with shared crowding where it differs. Each cycle has its own list of steps, whose choice can change a carbon-bearing precursor's growth hundreds of times, and decide whether there is any. A full layer can jam, since a step's products need their whole size in it, which can give a false lack of growth. Growth can be very sensitive to those sizes: making one residue 7% smaller cut one cycle's a hundredfold, and giving fragments that differ only in H their own sizes, in place of one, moved some onsets by over 200 K, in several functionals alike. Growth counts as the film's where it's near its composition, the precursor doesn't go on depositing with its residues, and no one foreign solid stays favoured, with over one atom a nm² of its foreign elements on the face, through all the doses (in unlimited growth, the precursor's) of the last cycle, or of most of the last ones where they swing. One usually is after some dose, so a real film may be impure. Growth doesn't count as self-limited where a longer dose of the precursor, or of a co-reactant with Al or Zn, was found to raise the deposit steeply, to several layers. All four functionals put every checked deposition from a halide, a carbonyl or RuO4 too far uphill, by about half of its enthalpy's mean size, so a lack of growth, or etching, may be false even where they agree. This model missed our pass mark against published processes (70% of each outcome right, and temperatures within 50 K, better than guessing their median and 75% in order). So did an earlier version, whose cases guided its changes. It ran at its own doses, on flat faces, and is fitted to no case, but wasn't built blind to any. Growth counted, self-limited or not, at any temperature that the paper tried, unless one foreign solid stayed favoured. The figures are rev-vdW-DF2's. Its new cases are too few for a pass. Of 6 processes that grew the metal, it grew it in 3, but all of those are just old cases with one more dose. In 6 that grew an oxide or a nitride, it grew no metal, but nothing else either. For 7 precursors, its temperatures of decomposition were a mean 219 K from the published ones (42% of the absolute temperature; +162 K with its sign), or 120 K (23%; +40 K) if their carbon can become graphite, against 85 K for guessing their median. Many of the published ones are only upper bounds, and one is disputed. On the old cases, which are no test of the changes, it grew the metal in 19 of the 24 that did (RPBE in 4, and rev-vdW-DF2 in 2 if every adsorbate crowds every other), and wrongly in 3 of the 11 that didn't. It was off by 78 K (16%; +58 K) in 18 lowest reported temperatures of growth, against 47 K for guessing, and by 267 K (50%; +255 K) in 8 of decomposition, or 126 K (24%; +37 K) with graphite, against 86 K. Temperatures outside 50 to 650 °C count as those ends, and without graphite 9 of the 15 precursors didn't decompose below 650 °C. Most of the processes that grew the metal burn the ligands of Ru, Rh or Ir, and none confirms the model's growth from a chloride, or of a silicide or an aluminide. The model also missed our pass mark on published processes for Co, Cu, Ni, Pt, W and four nitrides, with no silicide or aluminide among them. They were listed beforehand, but the model was then changed after runs on closely related cycles, and a few weren't calculated. In rev-vdW-DF2 it grew the metal in 13 of 15 that did (7 if every adsorbate crowds every other, and 4 in RPBE), though two of those were only a Cu precursor's own decomposition. The count stayed at 13 until more of nitrogen's steps were added, which made it 14, but that came after these results had been seen, so the gain is no test. It grew the metal in just 2 of 12 more that had been set aside as poorer tests. It grew a conducting nitride in 2 of 10 that did, and only from 450 °C. Of 28 that gave an oxide, another nitride or nothing, it wrongly grew the conductor in 11 (4 with that crowding), and nothing in 14. With O₂ or O₃ as the only co-reactant, all 12 processes of Co, Cu, Ni and W really gave oxides, but it gave the metal in 7. It was off by a mean 122 K (23% of the absolute temperature; +89 K with its sign) in 11 lowest reported temperatures of growth, most of all on the nitrides, against 79 K for guessing their median. In 11 temperatures of decomposition, many only bounds and none on Cu or Ni, it was off by 264 K (51%; +264 K), or 135 K (26%; +84 K) with graphite, against 66 K. Those figures count as 650 °C the 2 that didn't grow below that, and the 7 that didn't decompose (1 with graphite)."], "members": [{"member": "CoSi(100)", "note": "None up to 923 K in RPBE. Perhaps lower in rev-vdW-DF2, r²SCAN+rVV10 and optB88-vdW. Any metal from the precursor by itself grows at this compound face's rates, though it would soon cover the face, so such growth may be false. As the precursor lands, a ligand already lets go of much of its hold on the metal, so its binding includes that, and its first barriers aren't those of the whole molecule. Whether a search finds such a form is partly chance, and can make similar precursors' binding differ by over 2 eV. The precursor's carbon has no sink in the model's main runs, so any that stays shuts the face, and limits the growth by assumption. A lack of deposition by the precursor alone, or a window's upper end, is therefore no sign that it's stable. In the other limit, if its carbon can also become graphite with no barrier, which may be too easy, the precursor alone first goes on depositing at 100 °C in rev-vdW-DF2. Only bare C atoms and chains become graphite, so any other fragments can jam the face, and delay that by over 100 K. Each functional takes free Co(iPr-amd)2 at its own lowest spin, with 1 unpaired electron in rev-vdW-DF2, but 3 in r²SCAN+rVV10 and 3 in RPBE. On the face they all began from rev-vdW-DF2's spin, so one that favours another may bind it too weakly, by up to several tenths of an eV.", "rev-vdW-DF2": 323.0, "r²SCAN+rVV10": 323.0, "optB88-vdW": 323.0}, {"member": "CoSi₂(110)", "note": "None up to 923 K in RPBE. Perhaps lower in rev-vdW-DF2, r²SCAN+rVV10 and optB88-vdW. As the precursor lands, a ligand already lets go of much of its hold on the metal, so its binding includes that, and its first barriers aren't those of the whole molecule. Whether a search finds such a form is partly chance, and can make similar precursors' binding differ by over 2 eV. The precursor's carbon has no sink in the model's main runs, so any that stays shuts the face, and limits the growth by assumption. A lack of deposition by the precursor alone, or a window's upper end, is therefore no sign that it's stable. In the other limit, if its carbon can also become graphite with no barrier, which may be too easy, the precursor alone first goes on depositing at 375 °C in rev-vdW-DF2. Only bare C atoms and chains become graphite, so any other fragments can jam the face, and delay that by over 100 K. Each functional takes free Co(iPr-amd)2 at its own lowest spin, with 1 unpaired electron in rev-vdW-DF2, but 3 in r²SCAN+rVV10 and 3 in RPBE. On the face they all began from rev-vdW-DF2's spin, so one that favours another may bind it too weakly, by up to several tenths of an eV.", "rev-vdW-DF2": 323.0, "r²SCAN+rVV10": 323.0, "optB88-vdW": 323.0}, {"member": "CoSi₂(111)", "note": "None up to 923 K in RPBE. Perhaps lower in rev-vdW-DF2, r²SCAN+rVV10 and optB88-vdW. Any metal from the precursor by itself grows at this compound face's rates, though it would soon cover the face, so such growth may be false. As the precursor lands, a ligand already lets go of much of its hold on the metal, so its binding includes that, and its first barriers aren't those of the whole molecule. Whether a search finds such a form is partly chance, and can make similar precursors' binding differ by over 2 eV. The precursor's carbon has no sink in the model's main runs, so any that stays shuts the face, and limits the growth by assumption. A lack of deposition by the precursor alone, or a window's upper end, is therefore no sign that it's stable. In the other limit, if its carbon can also become graphite with no barrier, which may be too easy, the precursor alone first goes on depositing at 250 °C in rev-vdW-DF2. Only bare C atoms and chains become graphite, so any other fragments can jam the face, and delay that by over 100 K. Each functional takes free Co(iPr-amd)2 at its own lowest spin, with 1 unpaired electron in rev-vdW-DF2, but 3 in r²SCAN+rVV10 and 3 in RPBE. On the face they all began from rev-vdW-DF2's spin, so one that favours another may bind it too weakly, by up to several tenths of an eV. Near or below the simulated amounts of N*, DFT's layers rebuild the face or react, so their saturation is unsure, and a real face may go on reacting.", "rev-vdW-DF2": 323.0, "r²SCAN+rVV10": 323.0, "optB88-vdW": 323.0}], "agreement": {"margin": 25.0, "all methods": {"on_each_member's_sign": {"agree": 3, "disagree": 0}, "on_each_pair's_order": {"agree": 0, "disagree": 0, "too_close_to_tell": 3}}, "r²SCAN+rVV10 against rev-vdW-DF2": {"on_each_member's_sign": {"agree": 3, "disagree": 0}, "on_each_pair's_order": {"agree": 0, "disagree": 0, "too_close_to_tell": 3}, "mean_difference": 0.0, "mean_absolute_difference_as_percent_of_the_mean_size": 0.0, "mean_absolute_difference_in_changes_between_members_as_percent_of_their_mean_size": null}, "optB88-vdW against rev-vdW-DF2": {"on_each_member's_sign": {"agree": 3, "disagree": 0}, "on_each_pair's_order": {"agree": 0, "disagree": 0, "too_close_to_tell": 3}, "mean_difference": 0.0, "mean_absolute_difference_as_percent_of_the_mean_size": 0.0, "mean_absolute_difference_in_changes_between_members_as_percent_of_their_mean_size": null}}}, {"quantity": "the lowest temperature at which the precursor by itself goes on depositing if its carbon can also become graphite with no barrier, in K", "methods_and_checks": ["Our own mean-field simulations of thermal ALD on one face of the film, every 25 °C from 50 to 650 °C, with rate constants from plane-wave DFT: rev-vdW-DF2's structures and vibrations, and each functional's single points. Doses are 10 Pa of the precursor for 2 s and 100 Pa of each co-reactant for 10 s. optB88-vdW is close kin to rev-vdW-DF2, and RPBE has no dispersion, which can give a molecule a false barrier to landing. The model has only the film's own surface and buries free carbon only where a quantity says so, so it can miss the decomposition that ends a real window. It assumes that by-products never return, so that an uphill cycle can run, that a dose of Si or B limits itself, and that just one layer of a compound film can react in a cycle, and mixes freely. It also assumes that H and a co-reactant's own species don't crowd the precursor's, though in DFT's layers they do. Many windows rest on that, so a note gives rev-vdW-DF2's value with shared crowding where it differs. Each cycle has its own list of steps, whose choice can change a carbon-bearing precursor's growth hundreds of times, and decide whether there is any. A full layer can jam, since a step's products need their whole size in it, which can give a false lack of growth. Growth can be very sensitive to those sizes: making one residue 7% smaller cut one cycle's a hundredfold, and giving fragments that differ only in H their own sizes, in place of one, moved some onsets by over 200 K, in several functionals alike. Growth counts as the film's where it's near its composition, the precursor doesn't go on depositing with its residues, and no one foreign solid stays favoured, with over one atom a nm² of its foreign elements on the face, through all the doses (in unlimited growth, the precursor's) of the last cycle, or of most of the last ones where they swing. One usually is after some dose, so a real film may be impure. Growth doesn't count as self-limited where a longer dose of the precursor, or of a co-reactant with Al or Zn, was found to raise the deposit steeply, to several layers. All four functionals put every checked deposition from a halide, a carbonyl or RuO4 too far uphill, by about half of its enthalpy's mean size, so a lack of growth, or etching, may be false even where they agree. This model missed our pass mark against published processes (70% of each outcome right, and temperatures within 50 K, better than guessing their median and 75% in order). So did an earlier version, whose cases guided its changes. It ran at its own doses, on flat faces, and is fitted to no case, but wasn't built blind to any. Growth counted, self-limited or not, at any temperature that the paper tried, unless one foreign solid stayed favoured. The figures are rev-vdW-DF2's. Its new cases are too few for a pass. Of 6 processes that grew the metal, it grew it in 3, but all of those are just old cases with one more dose. In 6 that grew an oxide or a nitride, it grew no metal, but nothing else either. For 7 precursors, its temperatures of decomposition were a mean 219 K from the published ones (42% of the absolute temperature; +162 K with its sign), or 120 K (23%; +40 K) if their carbon can become graphite, against 85 K for guessing their median. Many of the published ones are only upper bounds, and one is disputed. On the old cases, which are no test of the changes, it grew the metal in 19 of the 24 that did (RPBE in 4, and rev-vdW-DF2 in 2 if every adsorbate crowds every other), and wrongly in 3 of the 11 that didn't. It was off by 78 K (16%; +58 K) in 18 lowest reported temperatures of growth, against 47 K for guessing, and by 267 K (50%; +255 K) in 8 of decomposition, or 126 K (24%; +37 K) with graphite, against 86 K. Temperatures outside 50 to 650 °C count as those ends, and without graphite 9 of the 15 precursors didn't decompose below 650 °C. Most of the processes that grew the metal burn the ligands of Ru, Rh or Ir, and none confirms the model's growth from a chloride, or of a silicide or an aluminide. The model also missed our pass mark on published processes for Co, Cu, Ni, Pt, W and four nitrides, with no silicide or aluminide among them. They were listed beforehand, but the model was then changed after runs on closely related cycles, and a few weren't calculated. In rev-vdW-DF2 it grew the metal in 13 of 15 that did (7 if every adsorbate crowds every other, and 4 in RPBE), though two of those were only a Cu precursor's own decomposition. The count stayed at 13 until more of nitrogen's steps were added, which made it 14, but that came after these results had been seen, so the gain is no test. It grew the metal in just 2 of 12 more that had been set aside as poorer tests. It grew a conducting nitride in 2 of 10 that did, and only from 450 °C. Of 28 that gave an oxide, another nitride or nothing, it wrongly grew the conductor in 11 (4 with that crowding), and nothing in 14. With O₂ or O₃ as the only co-reactant, all 12 processes of Co, Cu, Ni and W really gave oxides, but it gave the metal in 7. It was off by a mean 122 K (23% of the absolute temperature; +89 K with its sign) in 11 lowest reported temperatures of growth, most of all on the nitrides, against 79 K for guessing their median. In 11 temperatures of decomposition, many only bounds and none on Cu or Ni, it was off by 264 K (51%; +264 K), or 135 K (26%; +84 K) with graphite, against 66 K. Those figures count as 650 °C the 2 that didn't grow below that, and the 7 that didn't decompose (1 with graphite)."], "members": [{"member": "CoSi(100)", "note": "No temperature can be given in RPBE. Any metal from the precursor by itself grows at this compound face's rates, though it would soon cover the face, so such growth may be false. As the precursor lands, a ligand already lets go of much of its hold on the metal, so its binding includes that, and its first barriers aren't those of the whole molecule. Whether a search finds such a form is partly chance, and can make similar precursors' binding differ by over 2 eV. The precursor's carbon has no sink in the model's main runs, so any that stays shuts the face, and limits the growth by assumption. A lack of deposition by the precursor alone, or a window's upper end, is therefore no sign that it's stable. In the other limit, if its carbon can also become graphite with no barrier, which may be too easy, the precursor alone first goes on depositing at 100 °C in rev-vdW-DF2. Only bare C atoms and chains become graphite, so any other fragments can jam the face, and delay that by over 100 K. Each functional takes free Co(iPr-amd)2 at its own lowest spin, with 1 unpaired electron in rev-vdW-DF2, but 3 in r²SCAN+rVV10 and 3 in RPBE. On the face they all began from rev-vdW-DF2's spin, so one that favours another may bind it too weakly, by up to several tenths of an eV.", "rev-vdW-DF2": 373.0}, {"member": "CoSi₂(110)", "note": "No temperature can be given in RPBE. With shared crowding, none. As the precursor lands, a ligand already lets go of much of its hold on the metal, so its binding includes that, and its first barriers aren't those of the whole molecule. Whether a search finds such a form is partly chance, and can make similar precursors' binding differ by over 2 eV. The precursor's carbon has no sink in the model's main runs, so any that stays shuts the face, and limits the growth by assumption. A lack of deposition by the precursor alone, or a window's upper end, is therefore no sign that it's stable. In the other limit, if its carbon can also become graphite with no barrier, which may be too easy, the precursor alone first goes on depositing at 375 °C in rev-vdW-DF2. Only bare C atoms and chains become graphite, so any other fragments can jam the face, and delay that by over 100 K. Each functional takes free Co(iPr-amd)2 at its own lowest spin, with 1 unpaired electron in rev-vdW-DF2, but 3 in r²SCAN+rVV10 and 3 in RPBE. On the face they all began from rev-vdW-DF2's spin, so one that favours another may bind it too weakly, by up to several tenths of an eV.", "rev-vdW-DF2": 648.0, "r²SCAN+rVV10": 698.0}, {"member": "CoSi₂(111)", "note": "No temperature can be given in RPBE. Any metal from the precursor by itself grows at this compound face's rates, though it would soon cover the face, so such growth may be false. As the precursor lands, a ligand already lets go of much of its hold on the metal, so its binding includes that, and its first barriers aren't those of the whole molecule. Whether a search finds such a form is partly chance, and can make similar precursors' binding differ by over 2 eV. The precursor's carbon has no sink in the model's main runs, so any that stays shuts the face, and limits the growth by assumption. A lack of deposition by the precursor alone, or a window's upper end, is therefore no sign that it's stable. In the other limit, if its carbon can also become graphite with no barrier, which may be too easy, the precursor alone first goes on depositing at 250 °C in rev-vdW-DF2. Only bare C atoms and chains become graphite, so any other fragments can jam the face, and delay that by over 100 K. Each functional takes free Co(iPr-amd)2 at its own lowest spin, with 1 unpaired electron in rev-vdW-DF2, but 3 in r²SCAN+rVV10 and 3 in RPBE. On the face they all began from rev-vdW-DF2's spin, so one that favours another may bind it too weakly, by up to several tenths of an eV. Near or below the simulated amounts of N*, DFT's layers rebuild the face or react, so their saturation is unsure, and a real face may go on reacting.", "rev-vdW-DF2": 523.0, "optB88-vdW": 548.0}]}, {"quantity": "the width of the film's window of self-limited growth up to 400 °C, in K (25 for each temperature in it)", "methods_and_checks": ["Our own mean-field simulations of thermal ALD on one face of the film, every 25 °C from 50 to 650 °C, with rate constants from plane-wave DFT: rev-vdW-DF2's structures and vibrations, and each functional's single points. Doses are 10 Pa of the precursor for 2 s and 100 Pa of each co-reactant for 10 s. optB88-vdW is close kin to rev-vdW-DF2, and RPBE has no dispersion, which can give a molecule a false barrier to landing. The model has only the film's own surface and buries free carbon only where a quantity says so, so it can miss the decomposition that ends a real window. It assumes that by-products never return, so that an uphill cycle can run, that a dose of Si or B limits itself, and that just one layer of a compound film can react in a cycle, and mixes freely. It also assumes that H and a co-reactant's own species don't crowd the precursor's, though in DFT's layers they do. Many windows rest on that, so a note gives rev-vdW-DF2's value with shared crowding where it differs. Each cycle has its own list of steps, whose choice can change a carbon-bearing precursor's growth hundreds of times, and decide whether there is any. A full layer can jam, since a step's products need their whole size in it, which can give a false lack of growth. Growth can be very sensitive to those sizes: making one residue 7% smaller cut one cycle's a hundredfold, and giving fragments that differ only in H their own sizes, in place of one, moved some onsets by over 200 K, in several functionals alike. Growth counts as the film's where it's near its composition, the precursor doesn't go on depositing with its residues, and no one foreign solid stays favoured, with over one atom a nm² of its foreign elements on the face, through all the doses (in unlimited growth, the precursor's) of the last cycle, or of most of the last ones where they swing. One usually is after some dose, so a real film may be impure. Growth doesn't count as self-limited where a longer dose of the precursor, or of a co-reactant with Al or Zn, was found to raise the deposit steeply, to several layers. All four functionals put every checked deposition from a halide, a carbonyl or RuO4 too far uphill, by about half of its enthalpy's mean size, so a lack of growth, or etching, may be false even where they agree. This model missed our pass mark against published processes (70% of each outcome right, and temperatures within 50 K, better than guessing their median and 75% in order). So did an earlier version, whose cases guided its changes. It ran at its own doses, on flat faces, and is fitted to no case, but wasn't built blind to any. Growth counted, self-limited or not, at any temperature that the paper tried, unless one foreign solid stayed favoured. The figures are rev-vdW-DF2's. Its new cases are too few for a pass. Of 6 processes that grew the metal, it grew it in 3, but all of those are just old cases with one more dose. In 6 that grew an oxide or a nitride, it grew no metal, but nothing else either. For 7 precursors, its temperatures of decomposition were a mean 219 K from the published ones (42% of the absolute temperature; +162 K with its sign), or 120 K (23%; +40 K) if their carbon can become graphite, against 85 K for guessing their median. Many of the published ones are only upper bounds, and one is disputed. On the old cases, which are no test of the changes, it grew the metal in 19 of the 24 that did (RPBE in 4, and rev-vdW-DF2 in 2 if every adsorbate crowds every other), and wrongly in 3 of the 11 that didn't. It was off by 78 K (16%; +58 K) in 18 lowest reported temperatures of growth, against 47 K for guessing, and by 267 K (50%; +255 K) in 8 of decomposition, or 126 K (24%; +37 K) with graphite, against 86 K. Temperatures outside 50 to 650 °C count as those ends, and without graphite 9 of the 15 precursors didn't decompose below 650 °C. Most of the processes that grew the metal burn the ligands of Ru, Rh or Ir, and none confirms the model's growth from a chloride, or of a silicide or an aluminide. The model also missed our pass mark on published processes for Co, Cu, Ni, Pt, W and four nitrides, with no silicide or aluminide among them. They were listed beforehand, but the model was then changed after runs on closely related cycles, and a few weren't calculated. In rev-vdW-DF2 it grew the metal in 13 of 15 that did (7 if every adsorbate crowds every other, and 4 in RPBE), though two of those were only a Cu precursor's own decomposition. The count stayed at 13 until more of nitrogen's steps were added, which made it 14, but that came after these results had been seen, so the gain is no test. It grew the metal in just 2 of 12 more that had been set aside as poorer tests. It grew a conducting nitride in 2 of 10 that did, and only from 450 °C. Of 28 that gave an oxide, another nitride or nothing, it wrongly grew the conductor in 11 (4 with that crowding), and nothing in 14. With O₂ or O₃ as the only co-reactant, all 12 processes of Co, Cu, Ni and W really gave oxides, but it gave the metal in 7. It was off by a mean 122 K (23% of the absolute temperature; +89 K with its sign) in 11 lowest reported temperatures of growth, most of all on the nitrides, against 79 K for guessing their median. In 11 temperatures of decomposition, many only bounds and none on Cu or Ni, it was off by 264 K (51%; +264 K), or 135 K (26%; +84 K) with graphite, against 66 K. Those figures count as 650 °C the 2 that didn't grow below that, and the 7 that didn't decompose (1 with graphite)."], "members": [{"member": "CoSi(100)", "note": "Any metal from the precursor by itself grows at this compound face's rates, though it would soon cover the face, so such growth may be false. As the precursor lands, a ligand already lets go of much of its hold on the metal, so its binding includes that, and its first barriers aren't those of the whole molecule. Whether a search finds such a form is partly chance, and can make similar precursors' binding differ by over 2 eV. The precursor's carbon has no sink in the model's main runs, so any that stays shuts the face, and limits the growth by assumption. A lack of deposition by the precursor alone, or a window's upper end, is therefore no sign that it's stable. In the other limit, if its carbon can also become graphite with no barrier, which may be too easy, the precursor alone first goes on depositing at 100 °C in rev-vdW-DF2. Only bare C atoms and chains become graphite, so any other fragments can jam the face, and delay that by over 100 K. Each functional takes free Co(iPr-amd)2 at its own lowest spin, with 1 unpaired electron in rev-vdW-DF2, but 3 in r²SCAN+rVV10 and 3 in RPBE. On the face they all began from rev-vdW-DF2's spin, so one that favours another may bind it too weakly, by up to several tenths of an eV.", "rev-vdW-DF2": 0.0, "r²SCAN+rVV10": 0.0, "optB88-vdW": 0.0, "RPBE": 0.0}, {"member": "CoSi₂(110)", "note": "As the precursor lands, a ligand already lets go of much of its hold on the metal, so its binding includes that, and its first barriers aren't those of the whole molecule. Whether a search finds such a form is partly chance, and can make similar precursors' binding differ by over 2 eV. The precursor's carbon has no sink in the model's main runs, so any that stays shuts the face, and limits the growth by assumption. A lack of deposition by the precursor alone, or a window's upper end, is therefore no sign that it's stable. In the other limit, if its carbon can also become graphite with no barrier, which may be too easy, the precursor alone first goes on depositing at 375 °C in rev-vdW-DF2. Only bare C atoms and chains become graphite, so any other fragments can jam the face, and delay that by over 100 K. Each functional takes free Co(iPr-amd)2 at its own lowest spin, with 1 unpaired electron in rev-vdW-DF2, but 3 in r²SCAN+rVV10 and 3 in RPBE. On the face they all began from rev-vdW-DF2's spin, so one that favours another may bind it too weakly, by up to several tenths of an eV.", "rev-vdW-DF2": 0.0, "r²SCAN+rVV10": 0.0, "optB88-vdW": 0.0, "RPBE": 0.0}, {"member": "CoSi₂(111)", "note": "Any metal from the precursor by itself grows at this compound face's rates, though it would soon cover the face, so such growth may be false. As the precursor lands, a ligand already lets go of much of its hold on the metal, so its binding includes that, and its first barriers aren't those of the whole molecule. Whether a search finds such a form is partly chance, and can make similar precursors' binding differ by over 2 eV. The precursor's carbon has no sink in the model's main runs, so any that stays shuts the face, and limits the growth by assumption. A lack of deposition by the precursor alone, or a window's upper end, is therefore no sign that it's stable. In the other limit, if its carbon can also become graphite with no barrier, which may be too easy, the precursor alone first goes on depositing at 250 °C in rev-vdW-DF2. Only bare C atoms and chains become graphite, so any other fragments can jam the face, and delay that by over 100 K. Each functional takes free Co(iPr-amd)2 at its own lowest spin, with 1 unpaired electron in rev-vdW-DF2, but 3 in r²SCAN+rVV10 and 3 in RPBE. On the face they all began from rev-vdW-DF2's spin, so one that favours another may bind it too weakly, by up to several tenths of an eV. Growth counts as self-limited at 325 to 375 °C in rev-vdW-DF2; 350 to 375 °C in optB88-vdW, though it's unlimited at a lower temperature. Only thresholds tell the two apart, so it may still rise in step with the dose. Near or below the simulated amounts of N*, DFT's layers rebuild the face or react, so their saturation is unsure, and a real face may go on reacting.", "rev-vdW-DF2": 0.0, "r²SCAN+rVV10": 0.0, "optB88-vdW": 0.0, "RPBE": 0.0}], "agreement": {"margin": 25.0, "all methods but RPBE": {"on_each_member's_sign": {"agree": 0, "disagree": 0, "too_close_to_tell": 3}, "on_each_pair's_order": {"agree": 0, "disagree": 0, "too_close_to_tell": 3}}, "all methods": {"on_each_member's_sign": {"agree": 0, "disagree": 0, "too_close_to_tell": 3}, "on_each_pair's_order": {"agree": 0, "disagree": 0, "too_close_to_tell": 3}}, "r²SCAN+rVV10 against rev-vdW-DF2": {"on_each_member's_sign": {"agree": 0, "disagree": 0, "too_close_to_tell": 3}, "on_each_pair's_order": {"agree": 0, "disagree": 0, "too_close_to_tell": 3}, "mean_difference": 0.0, "mean_absolute_difference_as_percent_of_the_mean_size": null, "mean_absolute_difference_in_changes_between_members_as_percent_of_their_mean_size": null}, "optB88-vdW against rev-vdW-DF2": {"on_each_member's_sign": {"agree": 0, "disagree": 0, "too_close_to_tell": 3}, "on_each_pair's_order": {"agree": 0, "disagree": 0, "too_close_to_tell": 3}, "mean_difference": 0.0, "mean_absolute_difference_as_percent_of_the_mean_size": null, "mean_absolute_difference_in_changes_between_members_as_percent_of_their_mean_size": null}, "RPBE against rev-vdW-DF2": {"on_each_member's_sign": {"agree": 0, "disagree": 0, "too_close_to_tell": 3}, "on_each_pair's_order": {"agree": 0, "disagree": 0, "too_close_to_tell": 3}, "mean_difference": 0.0, "mean_absolute_difference_as_percent_of_the_mean_size": null, "mean_absolute_difference_in_changes_between_members_as_percent_of_their_mean_size": null}}}]}